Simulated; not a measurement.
{"formula": "RaSbO2Cl", "space_group": "Cmcm", "property": "Bader charges", "method": {"name": "r²SCAN, with Bader's analysis of the density", "program": "our DFT code", "known_error": "In our tests on over 100 crystals, our DFT code's and VASP's mean charges of an element differed by 0.01 e in the median, and by about 0.3 e at most, in perchlorates, where our DFT code's match a calculation with all the electrons."}, "notes": ["A Bader charge is not an oxidation state: in a salt it's usually smaller, and in an alloy it also counts how the atoms share the space.", "Our own script averages the atoms' charges, and gives any maximum of the density on a bond between two like atoms of a non-metal or metalloid to those atoms.", "The values leave out spin–orbit coupling.", "The remaining notes are on the crystal's structure and ground state.", "Nearly all the compounds of Ra from which the hull is built are copies of like elements' compounds, so a missing competing phase is likelier than usual.", "The gap in r²SCAN is typically 20 to 30% too narrow, by our tests."], "structure": {"cell": {"a": 5.993, "b": 13.448, "c": 5.574}, "sites": [["Ra", "4c", 0, 0.1295, 0.25], ["Sb", "4c", 0, 0.4345, 0.25], ["O", "8e", 0.2876, 0, 0], ["Cl", "4c", 0, 0.7482, 0.25]], "relaxed_in": "r²SCAN", "starting_structure": "a guess, made by putting other elements into another crystal's structure, with its cell estimated from like compounds, by learned potentials and a fit to DFT's volumes"}, "values": {"mean_charges_e": {"Ra": 1.66, "Sb": 1.86, "O": -1.34, "Cl": -0.84}, "mean_basin_volumes_Å3": {"Ra": 28.7, "Sb": 21.3, "O": 15.2, "Cl": 31.9}}, "ground_state": {"method": "r²SCAN", "program": "our DFT code", "energy_above_hull_meV_per_atom": 0, "magnetic_order": "none"}, "run_times": {"this_property": ["Our DFT code, r²SCAN single point with Bader charges (10 atoms, 160 k-points): 35 s on 4 vCPUs (Intel Xeon)."]}}